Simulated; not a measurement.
{"formula": "Y6Sn5", "space_group": "Ibam", "property": "Bader charges", "method": {"name": "r²SCAN, with Bader's analysis of the density", "program": "our DFT code", "known_error": "In our tests on over 100 crystals, our DFT code's and VASP's mean charges of an element differed by 0.01 e in the median, and by about 0.3 e at most, in perchlorates, where our DFT code's match a calculation with all the electrons."}, "notes": ["Sites are numbered by element in the order of the structure's list, and are given only where an element's atoms differ by 0.05 e or more.", "A Bader charge is not an oxidation state: in a salt it's usually smaller, and in an alloy it also counts how the atoms share the space.", "Our own script averages the atoms' charges, and gives any maximum of the density on a bond between two like atoms of a non-metal or metalloid to those atoms.", "Electrons between the atoms, as in an electride, count as an atom's unless the density has a maximum there.", "The values leave out spin–orbit coupling."], "values": {"mean_charges_e": {"Y": 1.54, "Sn": -1.85}, "charges_of_unlike_sites_e": {"Y1": 1.48, "Y2": 1.57, "Y3": 1.58, "Sn1": -1.68, "Sn2": -1.7, "Sn3": -2.09}, "mean_basin_volumes_Å3": {"Y": 18.0, "Sn": 40.3}}, "structure": {"cell": {"a": 9.331, "b": 20.279, "c": 6.54}, "sites": [["Y", "8g", 0, 0.3039, 0.25], ["Y", "8j", 0.1158, 0.1398, 0], ["Y", "8j", 0.2331, 0.4424, 0], ["Sn", "4a", 0, 0, 0.25], ["Sn", "8j", 0.0957, 0.5764, 0], ["Sn", "8j", 0.1955, 0.7949, 0]], "relaxed_in": "r²SCAN", "starting_structure": "a guess, made by putting other elements into another crystal's structure, and relaxing or resizing it with learned potentials"}, "ground_state": {"method": "r²SCAN", "program": "our DFT code", "energy_above_hull_meV_per_atom": 25, "magnetic_order": "none"}, "run_times": {"this_property": ["Our DFT code, r²SCAN single point with Bader charges (22 atoms, 144 k-points): 16 s on 16 vCPUs (AMD EPYC)."]}}